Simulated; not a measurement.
{"series": "Ag in place of Ta at the dislocations of Ta", "what_changes": "the dislocation", "about": "These values are gathered from the members' own records, and the series may have further members that aren't given here. A pair of members is compared in the methods that have both. The methods disagree on it if two put it in opposite orders, each by more than any stated margin, and it's otherwise too close to tell if one is within that margin. Signs are counted likewise. A percentage is null where the mean size is within the margin. Agreement between methods doesn't show that they're right.", "quantities": [{"quantity": "the binding energy at the best place found, in eV (positive for attraction)", "methods_and_checks": ["Plane-wave PAW DFT, on periodic arrays of dislocations 1 to 4 nm apart. PBEsol relaxed the structures, or RPBE those of Fe, Co and Ni, and the other methods are single points. This kind of calculation narrowly missed its check against measurements. r²SCAN gave 9 of 13 bindings within a factor of 1.5 (median error 18%), while H in Al, N in Fe, O in Ta and Ag in Al were 36 to 70% too weak. Differences between like cases had 13 of 16 signs right, but a median error of 53%, where 50% was allowed. That covers only the hosts Al, Fe, Ni, Cu, Ag, Ta and W."], "members": [{"member": "1/2⟨111⟩ 71° mixed dislocation", "PBEsol": 0.16, "r²SCAN": 0.22, "RPBE": 0.19}, {"member": "1/2⟨111⟩ edge dislocation", "PBEsol": 0.17, "r²SCAN": 0.18, "RPBE": 0.15}, {"member": "1/2⟨111⟩ screw dislocation", "note": "Its record lists doubts.", "PBEsol": -0.01, "r²SCAN": 0.0, "RPBE": 0.02}, {"member": "⟨100⟩ edge dislocation", "PBEsol": 0.62, "r²SCAN": 0.67, "RPBE": 0.58}], "agreement": {"margin": 0.03, "all methods": {"on_each_member's_sign": {"agree": 3, "disagree": 0, "too_close_to_tell": 1}, "on_each_pair's_order": {"agree": 5, "disagree": 0, "too_close_to_tell": 1}}, "r²SCAN against PBEsol": {"on_each_member's_sign": {"agree": 3, "disagree": 0, "too_close_to_tell": 1}, "on_each_pair's_order": {"agree": 5, "disagree": 0, "too_close_to_tell": 1}, "mean_difference": 0.0325, "mean_absolute_difference_as_percent_of_the_mean_size": 13.5, "mean_absolute_difference_in_changes_between_members_as_percent_of_their_mean_size": 10.0}, "RPBE against PBEsol": {"on_each_member's_sign": {"agree": 3, "disagree": 0, "too_close_to_tell": 1}, "on_each_pair's_order": {"agree": 5, "disagree": 0, "too_close_to_tell": 1}, "mean_difference": 0.0, "mean_absolute_difference_as_percent_of_the_mean_size": 12.5, "mean_absolute_difference_in_changes_between_members_as_percent_of_their_mean_size": 13.7}}}]}